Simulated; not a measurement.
{"reaction": "WH2Cp2 + F → WHCp2 + HF", "what": "Abstraction in the gas: F takes H from W.", "abbreviations": {"Cp": "cyclopentadienyl, C5H5"}, "about": "One reaction of two uncharged molecules in the gas. The first is a precursor for atomic layer or chemical vapour deposition, a fragment of one or the product of its earlier exchanges, and the other a co-reactant, etchant, by-product or radical that it may meet. Such reactions run where doses overlap, and are only analogues of those on a surface. The reaction was listed by rule, so the same pair may react faster in another way, and its molecules may never have been made. Each is taken as a monomer, though some, such as BH3 and many of Al's, dimerise. Formulas show which atoms are joined, and no multiple bonds.", "method": {"program": "PySCF 2.15.1, in Gaussian basis sets with density fitting. Elements beyond Kr have scalar-relativistic core potentials, and lighter ones no relativity.", "search": "The learned potential OrbMol-v2 searched each molecule's shapes, conformers and spins. It sought the path from random guesses with the bonds half made, and by drawing the free molecules together, and followed each saddle down on both sides. Isomers of one complex are taken to interconvert freely.", "structures": "The lowest few forms of each molecule and the lowest path's saddles were relaxed in ωB97X-D3(BJ), in def2-TZVP with def2-SVP on C and H. So were that path's intermediates, and the reactants' complex and the deepest one where the potential binds them by over 34 kJ/mol, in one whole spin. That functional also gave the harmonic vibrations (by finite differences), the dipoles, the Mayer bond orders and the Hirshfeld charges, whose free atoms are spherical, spin-restricted Hartree–Fock ones.", "energies": "Single points on those structures in def2-TZVPD, with no counterpoise correction. ωB97M-V is the main method, and each molecule has the spin that is lowest in it. Open shells are unrestricted, and so is a singlet saddle, pair's complex or molecule with a partly filled d shell, where ωB97X-D3(BJ) finds that lower. Those states were tested for stability only in that functional, from which the others start. The d⁰ molecules of Cr, Ru and Os were tested too, unless a doubt says otherwise, but are taken as open shells only where all four functionals prefer that by 8 kJ/mol or more, since exact exchange favours it. Other singlet molecules are restricted and untested. r²SCAN has no exact exchange, and usually puts barriers too low. Spin–orbit coupling is left out, but for the levels of free O, OH and halogen atoms, which are from separate first-order PBE0 runs in our DFT code.", "thermal_terms": "Ideal gases at 1 bar, of rigid rotors with unscaled harmonic vibrations, each in one conformer. The entropy of modes under about 100 cm⁻¹ is damped by Grimme's formula. All the methods share these terms.", "rates": "Transition-state theory from the free reactants over each saddle, with Eckart's tunnelling. That is in series with their meeting, as hard spheres 5 Å across, and with the products' parting, by detailed balance with such a meeting (or for a single product, with its falling apart at kT/h). They're forward rates, in the limit of high pressure, with any complex in a steady state. An error of 10 kJ/mol changes one eightfold at 300 °C. The shared entropies' error can be tenfold too, and isn't in the spread."}, "known_errors": ["Against measurements on small molecules, ωB97M-V missed three of our five marks. Its reaction enthalpies are off by 7 kJ/mol on average (8%) in 27 cases with no transition metal, which passed, and by 20 (24%) in 14 with one, which missed. Its 16 rates of abstraction are off threefold on average, which passed. Its 12 other rates are off twentyfold, and their changes between like cases by 106%, which missed. The worst are its only two of transition metals: Ti(NMe2)4 with NH3 is ten million times too slow, for no known reason, and Fe(CO)4 with H2, which changes spin, 20,000 times too fast. Its 20 activation energies are off by 7 kJ/mol (42%), which missed. In that order CCSD(T), which lacks that Ti case, is off by 6%, 16%, elevenfold, eightfold and 21%. Four more cases have no calculated rate. Nearly all the rates are of silanes and germanes, and none is of Mo, W, Ru, Rh or Ir, nor of an exchange between centres, a silylation, an addition to an oxo or a transfer of O.", "In 47 random cases with a rate, most of them small, a separate search from other random starts gave one over ten times higher in 1 (2%), by 300,000 times, and over ten times lower in 2.", "DFT refines only the potential's lowest saddle for a stage, unless that fails. "], "molecules": {"WH2Cp2": {"spin": "singlet", "reacting_bonds": ["W–H 1.70 Å, order 0.90"], "charges_e": ["W +0.17"], "dipole_D": 1.55, "symmetry_number": 2}, "F": {"spin": "doublet", "dipole_D": 0.0, "symmetry_number": 1}, "WHCp2": {"spin": "doublet", "charges_e": ["W +0.20"], "dipole_D": 1.03, "symmetry_number": 2}, "HF": {"spin": "singlet", "reacting_bonds": ["F–H 0.93 Å, order 0.97"], "charges_e": ["F -0.22"], "dipole_D": 1.9, "symmetry_number": 1}}, "reaction_enthalpy_at_298_K_kJ_mol": {"ωB97M-V": -257.8, "PW6B95-D3(BJ)": -253.2, "PBE0-D3(BJ)": -252.7, "r²SCAN-D4": -254.3, "range": "5.1 kJ/mol, 2% of their mean size", "signs": "agree"}, "of_which_zero_point_kJ_mol": -1.6, "reaction_entropy_at_298_K_J_mol_K": 25.4, "ωB97M-V_reaction_free_energy_at_1_bar_kJ_mol": {"100 °C": -267.1, "200 °C": -269.3, "300 °C": -271.5, "400 °C": -273.6}, "paths": [{"whole_spin": "doublet", "tries": 224, "path": "The lowest found. A lower one may exist.", "stages": [{"saddle_between": "the reactants' complex and the products' complex, by descents on the potential, whose saddle is like this one", "imaginary_mode_cm-1": "758i", "enthalpy_over_the_free_reactants_at_298_K_kJ_mol": {"ωB97M-V": -188.3, "PW6B95-D3(BJ)": -189.4, "PBE0-D3(BJ)": -185.2, "r²SCAN-D4": -209.3, "range": "24.1 kJ/mol, 12% of their mean size", "signs": "agree"}, "of_which_zero_point_kJ_mol": -0.8, "entropy_at_298_K_J_mol_K": -114.1, "parting": ["W–H 1.73 Å, order 0.63"], "forming": ["F–H 1.53 Å, order 0.20"], "other_bonds_between_the_two": ["W–F 2.69 Å, order 0.33"], "charge_on_the_first_reactants_atoms_e": 0.43, "spin_on_them": 0.84, "structure_Å": "W 0.00 0.00 0.00; C -1.31 -0.13 -1.87; H -1.47 0.78 -2.45; C -0.22 -1.03 -2.05; H 0.55 -0.94 -2.81; C -0.33 -2.06 -1.06; H 0.35 -2.90 -0.94; C -1.47 -1.78 -0.26; H -1.81 -2.38 0.59; C -2.08 -0.59 -0.76; H -2.98 -0.12 -0.37; C 1.17 0.67 1.91; H 1.99 0.09 2.33; C 1.29 1.68 0.90; H 2.20 2.02 0.42; C -0.02 2.20 0.65; H -0.25 2.95 -0.10; C -0.93 1.49 1.47; H -2.01 1.64 1.51; C -0.20 0.54 2.25; H -0.61 -0.16 2.98; H 1.29 0.44 -1.06; H 1.29 -1.04 0.30; F 0.91 1.62 -1.95"}], "lowest_complexes_found": [{"what": "the products' complex", "enthalpy_over_the_free_reactants_at_298_K_kJ_mol": {"ωB97M-V": -298.5, "PW6B95-D3(BJ)": -292.3, "PBE0-D3(BJ)": -295.2, "r²SCAN-D4": -297.7, "range": "6.2 kJ/mol, 2% of their mean size", "signs": "agree"}, "entropy_at_298_K_J_mol_K": -96.1, "parting": ["W–H 2.54 Å, order 0.07"], "forming": ["F–H 0.96 Å, order 0.89"], "charge_on_the_first_reactants_atoms_e": 0.26, "spin_on_them": 1.0}, {"what": "the reactants' complex", "enthalpy_over_the_free_reactants_at_298_K_kJ_mol": {"ωB97M-V": -246.4, "PW6B95-D3(BJ)": -245.6, "PBE0-D3(BJ)": -240.8, "r²SCAN-D4": -274.5, "range": "33.7 kJ/mol, 13% of their mean size", "signs": "agree"}, "entropy_at_298_K_J_mol_K": -106.1, "parting": ["W–H 1.70 Å, order 0.90"], "forming": ["F–H 2.38 Å, order 0.00"], "other_bonds_between_the_two": ["W–F 2.00 Å, order 0.79"], "charge_on_the_first_reactants_atoms_e": 0.32, "spin_on_them": 0.94}]}], "rates": {"°C": [100, 200, 300, 400], "log10_rate_constant_cm3_per_molecule_and_s": {"ωB97M-V": [-9.3, -9.2, -9.2, -9.2], "PW6B95-D3(BJ)": [-9.3, -9.2, -9.2, -9.2], "PBE0-D3(BJ)": [-9.3, -9.2, -9.2, -9.2], "r²SCAN-D4": [-9.3, -9.2, -9.2, -9.2], "range": [0.0, 0.0, 0.0, 0.0]}, "ωB97M-V_log10_chance_per_collision": [0.0, 0.0, 0.0, 0.0], "ωB97M-V_limited_at_300_°C_by": "the reactants' meeting, so this is only a ceiling, and the need to line up can make the real rate far lower", "ωB97M-V_tunnelling_factor_at_the_highest_saddle": [1.0, 1.0, 1.0, 1.0]}, "doubts": ["An open 5d shell has strong spin–orbit coupling, which is left out, and can move these energies by tens of kJ/mol.", "Some of these results are doubtful; see the notes after them."], "notes_on_the_results": {"doubts": ["Its highest saddle lies below the free reactants in electronic energy, where transition-state theory overstates the rate. No barrier was sought on the way into the complex before it."]}, "run_times": ["search over shapes, conformers and spins, with the learned potential OrbMol-v2, 3 runs (2 to 23 atoms): 12 to 240 s each on 4 vCPUs (AMD EPYC).", "ωB97X-D3(BJ) relaxations and vibrations, and single points in four functionals, in PySCF, 2 runs (22 to 23 atoms): 2,770 to 3,398 s each on 8 vCPUs (AMD EPYC, Intel Xeon).", "ωB97X-D3(BJ) relaxations and vibrations, and single points in four functionals, in PySCF, 2 runs (1 to 2 atoms): 7 to 10 s each on 4 vCPUs (AMD EPYC, Intel Xeon).", "search for a reaction's path, with the learned potential OrbMol-v2, 2 runs (24 atoms): 1,048 to 1,448 s each on 16 vCPUs (AMD EPYC).", "ωB97X-D3(BJ) saddle search and vibrations, and single points in four functionals, in PySCF (24 atoms): 3,572 s on 8 vCPUs (AMD EPYC).", "ωB97X-D3(BJ) relaxation of a complex, its vibrations, and single points in four functionals, in PySCF, 2 runs (24 atoms): 6,881 to 6,966 s each on 8 vCPUs (AMD EPYC)."]}